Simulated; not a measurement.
{"series": "Pairs of Se on a site of Si with a defect between the sites in silicon, at the charge +1", "what_changes": "the partner", "about": "These values are gathered from the members' own records, and the series may have further members that aren't given here. A pair of members is compared in the methods that have both. The methods disagree on it if two put it in opposite orders, each by more than any stated margin, and it's otherwise too close to tell if one is within that margin. Signs are counted likewise. A percentage is null where the mean size is within the margin. Agreement between methods doesn't show that they're right.", "quantities": [{"quantity": "the relaxation volume with the Fermi level tied to the conduction band's edge, in Å³", "methods_and_checks": ["Plane-wave PAW DFT, from supercells' stresses, with each method on its own lattice. Against measurements, and as a share of their mean size, HSE06 missed the volumes of 12 dopants in Si, Ge, GaAs and diamond by 20% on average, the pressure shifts of 16 levels in Si, Ge, GaAs and InP by 19%, and the traceless dipoles of 6 defects in Si and diamond by 26%, with every clear sign right. Most of those levels' shifts are largely the band's own. No other host was checked, and so no oxide or nitride."], "members": [{"member": "an interstitial Cl", "HSE06": 20.2, "DD-r²SCAN": 21.1, "r²SCAN": 21.3}, {"member": "an interstitial F", "HSE06": 13.8, "DD-r²SCAN": 14.1, "r²SCAN": 14.2}, {"member": "an interstitial H", "HSE06": 6.3, "DD-r²SCAN": 6.7, "r²SCAN": 6.8}, {"member": "an interstitial N", "HSE06": 12.0, "DD-r²SCAN": 12.3, "r²SCAN": 12.4}, {"member": "an interstitial Ni", "HSE06": 7.2, "DD-r²SCAN": 7.4, "r²SCAN": 7.4}, {"member": "an interstitial O", "HSE06": 13.6, "DD-r²SCAN": 13.8, "r²SCAN": 13.8}], "agreement": {"margin": 0.7, "all methods": {"on_each_member's_sign": {"agree": 6, "disagree": 0}, "on_each_pair's_order": {"agree": 13, "disagree": 0, "too_close_to_tell": 2}}, "DD-r²SCAN against HSE06": {"on_each_member's_sign": {"agree": 6, "disagree": 0}, "on_each_pair's_order": {"agree": 13, "disagree": 0, "too_close_to_tell": 2}, "mean_difference": 0.383, "mean_absolute_difference_as_percent_of_the_mean_size": 3.1, "mean_absolute_difference_in_changes_between_members_as_percent_of_their_mean_size": 4.5}, "r²SCAN against HSE06": {"on_each_member's_sign": {"agree": 6, "disagree": 0}, "on_each_pair's_order": {"agree": 13, "disagree": 0, "too_close_to_tell": 2}, "mean_difference": 0.467, "mean_absolute_difference_as_percent_of_the_mean_size": 3.8, "mean_absolute_difference_in_changes_between_members_as_percent_of_their_mean_size": 5.9}}}]}